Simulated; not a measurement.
{"material": "I-42d SiO₂(110) on P4/mmm TlAlF₄(001)", "family": "junctions of semiconductors and insulators", "design": {"substrate": "TlAlF4", "film": "SiO2 I-42d", "fit": 1}, "method": "One abrupt interface between two stoichiometric slabs in vacuum, at 0 K, with the film strained to the substrate. Indices are on the axes of each space group's standard setting. Each crystal was relaxed beforehand in r²SCAN+rVV10 in VASP. The learned potential PET-MAD ranked its faces and endings, and with D3 chose the arrangement, and but for magnetic metals and some other magnets set the film's thinning and inner displacements and each slab's far face, which DFT holds as they are. r²SCAN+rVV10 in our DFT code (PAW, 480 eV, dipole correction) relaxed up to 6 Å on each side of the interface, and the same atoms of each slab alone, for up to three pairs of endings. The values are those of the pair with the highest work of separation less the cost of its two cuts, which is the potential's less what the bare slabs gain in DFT. Band edges are those of the unstrained bulk crystals in HSE06, plus any spin–orbit shift from r²SCAN in VASP, lined up by the atoms' potentials in each slab's middle, and followed to the interface along any field there.", "check_against_measurements": {"summary": "The valence offsets were compared with published measurements on 103 pairs, whatever face was measured, and the conduction offsets on 40, many of them derived from measured gaps. They were 0.91 and 0.93 eV off (root mean square). Half of the valence offsets were within 0.38 eV, but 19 missed by over 1 eV, and the worst by 3.9 eV. Sorted afterwards, those with a face that is said to be made neutral by a partly filled plane, or with a warning of a field, did no better than predicting no change, and those with a gap of over 6 eV were about 1.2 eV off. The work and the dipole are unchecked. About a fifth of the library was added after this comparison: most of its magnets, ordered alloys and semimetals, every crystal of over 24 atoms, and those with Pr, Nd or a noble gas.", "properties": {"valence offset": {"bar": "missed, with a mean error in a change of 0.92 eV, against a bar of 0.35 and 1.76 for predicting no change", "least_change_taken_as_resolved": "0.95 eV"}, "conduction offset": {"bar": "missed, with a mean error in a change of 0.70 eV, against a bar of 0.35 and 1.42 for predicting no change", "least_change_taken_as_resolved": "0.95 eV"}}}, "known_limit": "Our DFT code often warns that a k-mesh, which is shifted off Γ, lacks the crystal's symmetry. For 107 bulk crystals with that warning, the HSE06 gaps were within 0.1 eV of VASP's. Its effect on the slabs is untested.", "warnings": ["Nothing tests how far the two crystals would react in time, or whether this interface could be grown. Other faces, endings or oxygen contents can give very different values."], "caution": "Some of these results are doubtful; see the notes after them.", "substrate": {"formula": "TlAlF4", "space_group": "P4/mmm", "lattice_lengths_A": [3.623, 3.623, 6.263], "face": "(001)", "cells_in_the_ending": 2, "outer_planes_before_relaxing": "Tl, F₂ at 1.4 Å", "on_the_relaxed_bare_face": "each element's outermost atom lies at a depth of 0.0 Å for Tl, 0.9 Å for F and 2.6 Å for Al", "hse06_gap_eV": 5.26, "r2scan_rvv10_gap_without_spin_orbit_coupling_eV": 4.67, "spin_orbit_coupling_included": true, "bare_ionisation_energy_eV": 6.8, "bare_electron_affinity_eV": 1.53}, "film": {"formula": "SiO2", "space_group": "I-42d", "lattice_lengths_A": [4.886, 4.886, 7.298], "face": "(110)", "cells_in_the_ending": 1, "outer_planes_before_relaxing": "O, Si at 0.5 Å, O at 1.0 Å, O at 1.7 Å", "on_the_relaxed_bare_face": "each element's outermost atom lies at a depth of 0.0 Å for O and 0.7 Å for Si", "note": "The lattice lengths are the unstrained crystal's, and the bare levels the strained film's.", "hse06_gap_eV": 7.83, "r2scan_rvv10_gap_without_spin_orbit_coupling_eV": 6.53, "spin_orbit_coupling_included": false, "bare_ionisation_energy_eV": 11.08, "bare_electron_affinity_eV": 3.25}, "fit": "1 cell of SiO₂(110) on 2 of TlAlF₄(001), with [1-1-1] along [110], in 26.3 Å² and 69 atoms; the film is strained by +4.9% and −0.7% in the plane and −0.5% along its normal", "values": {"valence_offset_eV": -0.98, "conduction_offset_eV": 1.58, "work_of_separation_J_per_m2": 1.15, "shortest_distance_across_A": 1.7, "interface_dipole_eV": 3.3, "alignment": "straddling (type I), with the lower conduction edge in TlAlF₄ and the higher valence edge in TlAlF₄"}, "standard_errors": {}, "definitions": {"valence_offset_eV": "The film's valence edge less the substrate's.", "conduction_offset_eV": "The film's conduction edge less the substrate's.", "work_of_separation_J_per_m2": "The energy to part the interface into two relaxed slabs, with the film still strained.", "shortest_distance_across_A": "The shortest distance between an atom of the substrate and one of the film.", "interface_dipole_eV": "How far joining raises the film's levels against the substrate's, from where a common vacuum level puts them."}, "search": ["the learned potential PET-MAD, with D3's dispersion, relaxed 32 placings, and has a work of separation of 1.09 J/m² for this one", "TlAlF₄(001) is made neutral by a partly filled outer plane, and ends, before relaxing and in 2 cells of its face, in Tl, F₂ at 1.4 Å", "SiO₂ ends, before relaxing and in one cell of its face, in O, Si at 0.5 Å, O at 1.0 Å, O at 1.7 Å"], "other_endings": [], "bonding": "shortest distance across 1.70 Å (Si–F, the film's atom first); contacts within 1.17 times their covalent radii and 0.7 Å of both atoms' shortest: Si–F 3.8 per nm² at 1.70 Å", "structure": {"cell_A": [[3.623, 3.623, 0.0], [-3.623, 3.623, 0.0], [0.0, 0.0, 50.4]], "symbols": "Tl F F Al F F Al F F F F Tl Tl F F Al F F Al F F F F Tl Tl F F Al F F Al F F F F Tl O Si O O Si O O Si O O Si O O Si O O Si O O Si O O Si O O Si O O Si O O Si O", "substrate_atoms": 36, "positions_from_the_learned_potential_A": [[-3.62, 3.62, 7.05], [1.8, 1.82, 7.93], [1.82, 5.41, 7.94], [-1.81, 5.43, 9.7], [0.0, 5.76, 9.69], [1.51, 3.62, 9.73], [-1.81, 1.81, 9.7], [0.0, 1.49, 9.71], [-1.52, 3.62, 9.7], [-1.8, 5.42, 11.47], [-1.81, 1.83, 11.47], [0.0, 0.0, 12.84], [0.0, 3.62, 12.84], [-1.81, 5.43, 14.2], [-1.81, 1.81, 14.2], [-1.81, 5.43, 15.97], [0.0, 5.43, 15.97], [1.81, 3.62, 15.97], [-1.81, 1.81, 15.97], [0.0, 1.81, 15.97], [-1.81, 3.62, 15.97], [-1.81, 5.43, 17.74], [-1.81, 1.81, 17.74], [0.0, 0.0, 19.1], [0.0, 3.62, 19.1], [1.57, 1.57, 20.49], [-1.56, 2.05, 20.52], [-1.79, 5.45, 22.22], [-0.01, 5.45, 21.9], [1.88, 3.61, 21.91], [-1.81, 1.81, 22.24], [0.06, 1.88, 22.54], [-1.77, 3.67, 22.54], [-1.29, 5.93, 24.16], [1.42, 5.05, 23.86], [-0.67, 2.92, 25.15], [-2.34, 4.16, 43.35], [-1.28, 3.39, 42.61], [0.25, 3.81, 42.34], [-1.52, 2.03, 41.8], [0.92, 4.73, 41.19], [-0.3, 5.61, 40.59], [1.55, 3.84, 40.02], [2.76, 2.94, 39.43], [-3.26, 3.86, 38.91], [-1.46, 5.68, 38.22], [0.92, 1.16, 37.71], [-0.32, 2.05, 37.19], [-2.13, 3.86, 36.51], [-0.89, 2.97, 35.99], [0.35, 3.87, 35.47], [-1.46, 2.06, 34.78], [0.92, 4.78, 34.27], [-0.32, 5.67, 33.75], [1.49, 3.86, 33.07], [2.73, 2.97, 32.55], [-3.27, 3.87, 32.04], [-1.46, 5.68, 31.35], [0.92, 1.16, 30.83], [-0.29, 2.08, 30.3], [-2.15, 3.84, 29.64], [-0.9, 2.97, 29.1], [0.26, 3.93, 28.53], [-1.44, 2.01, 27.92], [1.06, 4.64, 27.32], [0.01, 5.42, 26.39], [1.77, 3.51, 26.42], [-0.57, 6.66, 25.53], [0.44, 0.51, 25.11]], "relaxed_positions_A": [[-3.62, 3.62, 7.05], [1.8, 1.82, 7.93], [1.82, 5.41, 7.94], [-1.81, 5.43, 9.7], [0.0, 5.76, 9.69], [1.51, 3.62, 9.73], [-1.81, 1.81, 9.7], [0.0, 1.49, 9.71], [-1.52, 3.62, 9.7], [-1.8, 5.42, 11.47], [-1.81, 1.83, 11.47], [0.0, 0.0, 12.84], [0.0, 3.62, 12.84], [-1.81, 5.43, 14.2], [-1.81, 1.81, 14.2], [-1.81, 5.43, 15.97], [0.0, 5.43, 15.97], [1.81, 3.62, 15.97], [-1.81, 1.81, 15.97], [0.0, 1.81, 15.97], [-1.81, 3.62, 15.97], [-1.81, 5.43, 17.74], [-1.81, 1.81, 17.74], [0.0, 0.0, 19.1], [0.0, 3.62, 19.1], [1.56, 1.56, 20.5], [-1.57, 2.05, 20.53], [-1.8, 5.44, 22.22], [-0.02, 5.43, 21.91], [1.87, 3.6, 21.92], [-1.82, 1.8, 22.24], [0.05, 1.88, 22.55], [-1.78, 3.66, 22.54], [-1.29, 5.93, 24.18], [1.42, 5.04, 23.87], [-0.66, 2.95, 25.14], [-2.33, 4.18, 43.35], [-1.27, 3.41, 42.6], [0.26, 3.82, 42.34], [-1.51, 2.04, 41.79], [0.93, 4.74, 41.19], [-0.29, 5.62, 40.59], [1.56, 3.85, 40.02], [2.77, 2.96, 39.43], [-3.25, 3.87, 38.91], [-1.45, 5.69, 38.22], [0.93, 1.17, 37.71], [-0.31, 2.06, 37.18], [-2.12, 3.87, 36.51], [-0.88, 2.98, 35.99], [0.36, 3.88, 35.47], [-1.45, 2.07, 34.78], [0.93, 4.79, 34.27], [-0.31, 5.68, 33.75], [1.5, 3.87, 33.07], [2.74, 2.98, 32.55], [-3.26, 3.88, 32.03], [-1.45, 5.69, 31.34], [0.93, 1.17, 30.83], [-0.28, 2.1, 30.31], [-2.14, 3.85, 29.64], [-0.89, 2.98, 29.1], [0.27, 3.94, 28.54], [-1.43, 2.02, 27.93], [1.07, 4.64, 27.33], [0.04, 5.43, 26.39], [1.79, 3.52, 26.43], [-0.56, 6.67, 25.53], [0.45, 0.52, 25.11]], "largest_force_eV_per_A": 0.043}, "notes_on_the_results": {"warnings": ["TlAlF₄'s bare levels, and so the dipole, are those of its partly filled plane, and may be far from a real surface's. So may the line-up, where the crystals hardly bond."]}, "run_times": ["structure search with the learned potential PET-MAD and D3 (69 atoms): 143 s on 16 vCPUs (Intel Xeon).", "r²SCAN+rVV10 potentials and edges of a bulk crystal in our DFT code, 2 runs (6 atoms): 4 to 6 s each on 16 vCPUs (AMD EPYC).", "HSE06 band edges of a bulk crystal in our DFT code, 2 runs (6 atoms): 8 s each on 16 vCPUs (AMD EPYC, Intel Xeon).", "r²SCAN+rVV10 relaxation of a slab in our DFT code, 3 runs (33 to 69 atoms): 42 to 316 s each on 16 vCPUs (Intel Xeon).", "r²SCAN+rVV10 single point of a slab in our DFT code, 3 runs (33 to 69 atoms): 19 to 45 s each on 16 vCPUs (Intel Xeon)."]}